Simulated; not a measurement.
{"title": "Cd dissolved in IrAl", "series": ["Cd in intermetallic compounds, on a host atom's site", "Guests in IrAl, on the Al site", "Guests in IrAl, on the Ir site"], "method": "Plane-wave PAW DFT in our DFT code, in a neutral periodic cell of the ideal crystal, of fixed size, at 0 K, with no zero-point energy or spin–orbit coupling. The learned potential PET-OMat-S 1.0 proposed starting structures, and gives none of the values. r²SCAN relaxed them with quicker settings: a 2×2×2 k-mesh, a smearing of 0.2 eV, coarser grids, larger cores for a host's late metals, and plane waves that fade out around 390 eV. r²SCAN's energies are single points at those structures, on a 5×5×5 mesh (interpolated from a coarser one) with that cutoff at 570 eV and a search for lower electronic and magnetic states, and are extrapolated from a smearing of 0.1 eV to none. PBEsol, RPBE and optB86b-vdW gave single points on the coarse mesh, with spin only where r²SCAN has moments and with those structures stretched to each one's own lattice, and take r²SCAN's correction for the mesh.", "definitions": "A solution energy is that of putting one guest atom in the crystal, and is positive where that costs energy. The guest comes from hexagonal close-packed Cd. A removed host atom joins its own pure element (face-centred cubic Ir; face-centred cubic Al), so energies for different sites aren't for one equilibrium. A relaxation volume is by how much the defect would swell a free crystal, from the cell's pressure. The strain energy is roughly what that swelling would take off the solution energy, and hasn't been taken off.", "known_errors": "These solution energies haven't been checked against measurements. In tests, a final mesh 1.6 times as dense moved 9 solution energies by 0.03 eV on average (0.9% of their size, and 0.06 eV at most). Cells of twice the size moved 15 solution energies by 0.05 eV on average (1.4% of their size, and 0.19 eV at most). VASP in our DFT code's place moved 9 solution energies by 0.01 eV on average (0.3% of their size, and 0.03 eV at most).", "host": {"name": "IrAl", "structure": "CsCl type", "space_group": "Pm-3m (221)", "r²SCAN lattice constants, Å": [2.994, 2.994, 2.994], "r²SCAN bulk modulus, GPa": 250, "supercell": "108 sites, at least 12.7 Å from their images", "formation energy, eV per atom": {"r²SCAN": -1.04, "PBEsol": -0.93, "RPBE": -0.92, "optB86b-vdW": -0.93}, "r²SCAN mean Bader charges, e": {"Ir": -2.33, "Al": 2.33}}, "sites": {"on the Ir site": {"solution energy, eV": {"against pure Ir": {"r²SCAN": 3.35, "PBEsol": 3.02, "RPBE": 3.18, "optB86b-vdW": 3.1}}, "agreement": "r²SCAN, PBEsol, RPBE and optB86b-vdW put it from 3.02 to 3.35 eV, a spread of 10% of r²SCAN's value.", "in r²SCAN": {"guest's nearest atoms' distances, Å": {"Al": [2.65, 2.65, 2.65, 2.65, 2.65, 2.65, 2.66, 2.66], "Ir": [3.0, 3.0, 3.0, 3.0, 3.0, 3.0]}, "guest's Bader charge, e": -0.36, "guest's Bader volume, Å³": 16.6, "guest's moment, μB": 0.0, "relaxation volume, Å³": 6.6, "those distances in the perfect crystal, Å": {"Al": [2.59, 2.59, 2.59, 2.59, 2.59, 2.59, 2.59, 2.59], "Ir": [2.99, 2.99, 2.99, 2.99, 2.99, 2.99]}, "guest's distance from the site, Å": 0.0, "largest move of a host atom, Å": 0.06, "strain energy of the fixed cell, eV": 0.02, "atoms around the guest (x y z from it, Å)": "Al -1.53 -1.53 1.53; Al -1.53 -1.53 -1.53; Al -1.53 1.53 -1.53; Al 1.53 -1.53 1.53; Al -1.53 1.53 1.53; Al 1.53 -1.53 -1.53; Al 1.53 1.53 1.53; Al 1.53 1.53 -1.53; Ir -3.00 0.00 0.00; Ir 0.00 0.00 -3.00; Ir 0.00 0.00 3.00; Ir 3.00 0.00 0.00; Ir 0.00 -3.00 0.00; Ir 0.00 3.00 0.00"}}, "on the Al site": {"solution energy, eV": {"against pure Al": {"r²SCAN": 2.5, "PBEsol": 2.35, "RPBE": 2.44, "optB86b-vdW": 2.32}}, "agreement": "r²SCAN, PBEsol, RPBE and optB86b-vdW put it from 2.32 to 2.50 eV, a spread of 7% of r²SCAN's value.", "in r²SCAN": {"guest's nearest atoms' distances, Å": {"Ir": [2.68, 2.68, 2.68, 2.68, 2.68, 2.68, 2.68, 2.68], "Al": [2.99, 2.99, 2.99, 2.99, 2.99, 2.99]}, "guest's Bader charge, e": 0.52, "guest's Bader volume, Å³": 12.4, "guest's moment, μB": 0.0, "relaxation volume, Å³": 6.2, "those distances in the perfect crystal, Å": {"Ir": [2.59, 2.59, 2.59, 2.59, 2.59, 2.59, 2.59, 2.59], "Al": [2.99, 2.99, 2.99, 2.99, 2.99, 2.99]}, "guest's distance from the site, Å": 0.0, "largest move of a host atom, Å": 0.09, "strain energy of the fixed cell, eV": 0.02, "atoms around the guest (x y z from it, Å)": "Ir 1.55 -1.55 1.55; Ir -1.55 1.55 1.55; Ir 1.55 -1.55 -1.55; Ir -1.55 -1.55 -1.55; Ir -1.55 1.55 -1.55; Ir -1.55 -1.55 1.55; Ir 1.55 1.55 1.55; Ir 1.55 1.55 -1.55; Al 0.00 0.00 2.99; Al 0.00 0.00 -2.99; Al 0.00 -2.99 0.00; Al -2.99 0.00 0.00; Al 0.00 2.99 0.00; Al 2.99 0.00 0.00"}}}, "notes_on_the_results": {"doubts": ["In r²SCAN this ideal crystal would gain by forming vacancies at any chemical potentials, so a real one probably differs from it, and nothing is given for an equilibrium."]}, "run_times": ["r²SCAN relaxation of the perfect supercell, in our DFT code (108 atoms): 48 s on 16 vCPUs (AMD EPYC).", "r²SCAN single points at the full cutoff, on the fine mesh with a search for lower electronic states, and on the coarse mesh, in our DFT code, 3 runs (108 atoms): 35 to 36 s each on one H100.", "single points in PBEsol, RPBE, optB86b-vdW, in our DFT code, 3 runs (108 atoms): 10 to 11 s each on one H100.", "relaxations of a reference crystal or molecule in each functional, in our DFT code, 8 runs (1 to 2 atoms): 6 to 29 s each on 8 vCPUs (AMD EPYC, AMD EPYC 9755).", "a search for single sites' forms with the learned potential PET-OMat-S 1.0, which only proposes structures, 2 runs (108 atoms): 47 to 50 s each on 4 vCPUs (AMD EPYC).", "r²SCAN relaxations of one site, in our DFT code, 2 runs (108 atoms): 56 to 59 s each on 8 vCPUs (AMD EPYC 9755)."]}